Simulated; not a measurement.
{"material": "Pnma Ru₂Si(100) on R-3 SbI₃(01-12)", "family": "metals on semiconductors and insulators", "design": {"substrate": "SbI3", "film": "Ru2Si", "fit": 1}, "method": "One abrupt interface between two stoichiometric slabs in vacuum, at 0 K, with the film strained to the substrate. Indices are on the axes of each space group's standard setting. Each crystal was relaxed beforehand in r²SCAN+rVV10 in VASP. The learned potential PET-MAD ranked its faces and endings, and with D3 chose the arrangement, and but for magnetic metals and some other magnets set the film's thinning and inner displacements and each slab's far face, which DFT holds as they are. r²SCAN+rVV10 in our DFT code (PAW, 480 eV, dipole correction) relaxed up to 6 Å on each side of the interface, and the same atoms of each slab alone, for up to three pairs of endings. The values are those of the pair with the highest work of separation less the cost of its two cuts, which is the potential's less what the bare slabs gain in DFT. Band edges are those of the unstrained bulk crystals in HSE06, plus any spin–orbit shift from r²SCAN in VASP, lined up by the atoms' potentials in each slab's middle, and followed to the interface along any field there.", "check_against_measurements": {"summary": "The barriers were compared with published measurements on 249 pairs, whatever face was measured and with a pair's two barriers related by its measured gap, and were 0.45 eV off for electrons and 0.53 for holes (root mean square), with the largest misses on wide gaps. Their differences between two substrates under one metal beat predicting none, though for electrons only narrowly without the gaps of over 5 eV, but those between two metals on one substrate didn't: they were 0.44 eV off against 0.38, though 70% of those measured at 0.2 eV or more had the right sign. The works were compared with those of 62 pairs, mostly from liquid drops on ceramics or glass and then raised by 28% (the median by which the solid metals' calculated surface energies exceed their liquids' measured surface tensions), and were 0.76 J/m² too high on average, most of all on nitrides, SiC and diamond, and their differences were worse than predicting none (1.04 against 0.54 J/m²). The dipole is unchecked. Where two metals' barriers were calculated to differ by 0.65 eV or more, the measured difference was typically a third of that, so a ranking of metals is the calculation's, and may not hold in real contacts. The 25 electron barriers that were calculated at 0.6 eV or less, with 1.5 eV or more for holes, were 0.5 eV too low on average. About a fifth of the library was added after this comparison: most of its magnets, ordered alloys and semimetals, every crystal of over 24 atoms, and those with Pr, Nd or a noble gas. Eleven electron barriers with those metals, seven of them Cr's, were then 0.77 eV off, or 0.43 without Cr on BN, which was 2.2 eV too low. Three more were stopped unfinished.", "properties": {"electron barrier": {"bar": "missed, with an error in a change of substrate of 0.63 eV, against a bar of 0.40 and 1.31 for predicting no change", "least_change_taken_as_resolved": "0.65 eV"}, "hole barrier": {"bar": "missed, with an error in a change of substrate of 0.80 eV, against a bar of 0.40 and 1.71 for predicting no change", "least_change_taken_as_resolved": "0.8 eV"}}, "failed": {"a barrier's change between two metals on one substrate": "an error of 0.44 eV, against a bar of 0.40 and 0.38 for predicting no change", "work of separation": "an error in a change of 1.04 J/m², against a bar of 0.45 and 0.54 for predicting no change"}}, "known_limit": "Against measurements of liquid metals on crystals with a gap, this method's works of separation did worse than predicting no change. They are those of ideal, clean faces, and can be many times the measured ones, above all on diamond, SiC and nitrides. Our DFT code often warns that a k-mesh, which is shifted off Γ, lacks the crystal's symmetry. For 107 bulk crystals with that warning, the HSE06 gaps were within 0.1 eV of VASP's. Its effect on the slabs is untested.", "warnings": ["Nothing tests how far the two crystals would react in time, or whether this interface could be grown. Other faces, endings or oxygen contents can give very different values."], "caution": "Some of these results are doubtful; see the notes after them.", "substrate": {"formula": "SbI3", "space_group": "R-3", "lattice_lengths_A": [7.431, 7.431, 20.74], "face": "(01-12)", "cells_in_the_ending": 1, "outer_planes_before_relaxing": "I₂, Sb at 0.9 Å, I₂ at 1.8 Å, Sb at 2.7 Å", "on_the_relaxed_bare_face": "each element's outermost atom lies at a depth of 0.0 Å for I and 1.0 Å for Sb", "hse06_gap_eV": 2.19, "r2scan_rvv10_gap_without_spin_orbit_coupling_eV": 2.27, "spin_orbit_coupling_included": true, "bare_ionisation_energy_eV": 6.17, "bare_electron_affinity_eV": 3.98}, "film": {"formula": "Ru2Si", "space_group": "Pnma", "lattice_lengths_A": [5.26, 4.004, 7.383], "face": "(100)", "cells_in_the_ending": 1, "outer_planes_before_relaxing": "Ru₂, RuSi at 1.0 Å, RuSi at 1.7 Å, Ru₂ at 2.7 Å", "on_the_relaxed_bare_face": "each element's outermost atom lies at a depth of 0.0 Å for Ru and 1.0 Å for Si", "note": "The lattice lengths are the unstrained crystal's, and the bare levels the strained film's.", "bare_work_function_eV": 4.35}, "fit": "2 cells of Ru₂Si(100) on 1 of SbI₃(01-12), with [001] along [2-1-10], in 60.5 Å² and 92 atoms; the film is strained by +1.6% and +0.7% in the plane and −1.0% along its normal", "values": {"electron_barrier_eV": 0.78, "hole_barrier_eV": 1.41, "work_of_separation_J_per_m2": 2.25, "shortest_distance_across_A": 2.64, "interface_dipole_eV": -0.41}, "standard_errors": {}, "definitions": {"electron_barrier_eV": "The substrate's conduction edge less the Fermi level.", "hole_barrier_eV": "The Fermi level less the substrate's valence edge.", "work_of_separation_J_per_m2": "The energy to part the interface into two relaxed slabs, with the film still strained.", "shortest_distance_across_A": "The shortest distance between an atom of the substrate and one of the film.", "interface_dipole_eV": "How far joining raises the film's levels against the substrate's, from where a common vacuum level puts them."}, "search": ["the learned potential PET-MAD, with D3's dispersion, relaxed 96 placings of 3 pairs of endings, and has a work of separation of 2.30 J/m² for this one", "SbI₃ ends, before relaxing and in one cell of its face, in I₂, Sb at 0.9 Å, I₂ at 1.8 Å, Sb at 2.7 Å", "Ru₂Si ends, before relaxing and in one cell of its face, in Ru₂, RuSi at 1.0 Å, RuSi at 1.7 Å, Ru₂ at 2.7 Å"], "other_endings": ["in the same DFT with Ru₂Si ending in RuSi, Ru₂ at 1.1 Å, RuSi at 2.0 Å, RuSi at 2.7 Å, which ranks 0.57 J/m² behind: electron barrier 0.78 eV, hole barrier 1.41 eV, dipole +0.11 eV and work of separation 1.61 J/m², with a bare work function of 4.87 eV for Ru₂Si and Ru–I nearest across (its joined cell's furthest atom, of I, moved 2.11 Å; less sure, for a rearranged joined cell and the start of a reaction or of mixing)", "in the same DFT with Ru₂Si ending in Ru, RuSi at 0.9 Å, RuSi at 1.6 Å, Ru₂ at 2.6 Å (the cut goes through a plane of Ru₂, and leaves it partly filled, with Ru), which ranks 0.69 J/m² behind: electron barrier 0.87 eV, hole barrier 1.32 eV, dipole −0.33 eV and work of separation 1.57 J/m², with a bare work function of 4.52 eV for Ru₂Si and Ru–Sb nearest across (its joined cell's furthest atom, of Sb, moved 1.78 Å; less sure, for a rearranged joined cell and the start of a reaction or of mixing)"], "bonding": "shortest distance across 2.64 Å (Ru–I, the film's atom first); contacts within 1.17 times their covalent radii and 0.7 Å of both atoms' shortest: Ru–I 14.9 per nm² at 2.64–2.93 Å, Ru–Sb 6.6 per nm² at 2.65–2.73 Å", "structure": {"cell_A": [[7.431, 0.0, 0.0], [0.0, 8.137, 0.0], [0.0, 0.0, 48.0]], "symbols": "I I Sb I I Sb I I I I Sb I I Sb I I I I Sb I I Sb I I I I Sb I I Sb I I Ru Si Si Ru Ru Ru Ru Si Si Ru Ru Ru Ru Si Si Ru Ru Ru Ru Si Si Ru Ru Ru Ru Si Si Ru Ru Ru Ru Si Si Ru Ru Ru Ru Si Si Ru Ru Ru Ru Si Si Ru Ru Ru Ru Si Si Ru Ru Ru Ru Si Si Ru Ru Ru", "substrate_atoms": 32, "positions_from_the_learned_potential_A": [[2.57, 1.27, 7.02], [1.2, 5.22, 7.09], [0.17, 7.6, 8.04], [6.17, 2.47, 8.85], [5.01, 6.4, 8.88], [3.89, 1.03, 9.67], [2.51, 3.52, 10.65], [1.17, 7.47, 10.64], [6.19, 4.68, 12.5], [4.92, 0.53, 12.53], [3.72, 3.13, 13.42], [2.44, 5.78, 14.27], [1.28, 1.66, 14.35], [0.0, 4.31, 15.21], [6.23, 6.91, 16.09], [4.95, 2.76, 16.12], [2.48, 8.08, 17.97], [1.2, 3.92, 18.0], [0.0, 6.52, 18.88], [6.16, 1.04, 19.74], [4.99, 5.05, 19.82], [3.72, 7.71, 20.68], [2.51, 2.17, 21.56], [1.24, 6.15, 21.59], [6.08, 3.3, 23.68], [4.93, 7.41, 23.45], [3.73, 2.03, 24.18], [2.26, 4.47, 24.85], [1.79, 7.92, 27.0], [1.82, 3.87, 28.09], [5.36, 5.89, 27.34], [5.37, 1.79, 27.36], [2.3, 7.92, 40.98], [7.36, 7.92, 40.67], [3.45, 5.89, 40.31], [6.0, 5.89, 40.0], [1.11, 5.89, 39.5], [4.57, 7.92, 39.37], [7.09, 7.92, 38.34], [2.21, 7.92, 38.51], [5.79, 5.89, 37.67], [3.27, 5.89, 37.72], [0.68, 5.89, 36.87], [4.9, 7.92, 36.73], [2.29, 7.92, 35.95], [7.22, 7.92, 35.79], [3.51, 5.89, 35.26], [6.01, 5.89, 35.09], [1.22, 5.91, 34.28], [4.42, 7.93, 34.14], [7.04, 7.93, 33.34], [2.13, 7.94, 33.43], [5.83, 5.91, 32.63], [3.34, 5.88, 32.55], [0.68, 5.93, 31.69], [4.96, 7.92, 31.47], [2.34, 7.93, 31.07], [7.32, 7.93, 30.39], [3.62, 5.88, 30.2], [6.07, 5.87, 29.88], [1.48, 6.35, 29.17], [3.84, 7.93, 28.89], [2.3, 3.85, 40.98], [7.36, 3.85, 40.67], [3.45, 1.82, 40.31], [6.0, 1.82, 40.0], [1.11, 1.82, 39.5], [4.57, 3.85, 39.37], [7.09, 3.85, 38.34], [2.21, 3.85, 38.51], [5.79, 1.82, 37.67], [3.27, 1.82, 37.72], [0.68, 1.82, 36.87], [4.9, 3.85, 36.73], [2.29, 3.85, 35.95], [7.22, 3.85, 35.79], [3.51, 1.82, 35.26], [6.01, 1.82, 35.09], [1.22, 1.84, 34.28], [4.37, 3.86, 34.15], [7.01, 3.86, 33.35], [2.06, 3.87, 33.18], [5.84, 1.82, 32.62], [3.35, 1.85, 32.55], [0.68, 1.8, 31.69], [4.94, 3.87, 31.53], [2.27, 3.87, 30.71], [7.22, 3.87, 30.58], [3.6, 1.85, 30.19], [6.05, 1.85, 29.91], [1.48, 1.37, 29.16], [4.41, 3.86, 28.94]], "relaxed_positions_A": [[2.57, 1.27, 7.02], [1.2, 5.22, 7.09], [0.17, 7.6, 8.04], [6.17, 2.47, 8.85], [5.01, 6.4, 8.88], [3.89, 1.03, 9.67], [2.51, 3.52, 10.65], [1.17, 7.47, 10.64], [6.19, 4.68, 12.5], [4.92, 0.53, 12.53], [3.72, 3.13, 13.42], [2.44, 5.78, 14.27], [1.28, 1.66, 14.35], [0.0, 4.31, 15.21], [6.23, 6.91, 16.09], [4.95, 2.76, 16.12], [2.48, 8.08, 17.97], [1.2, 3.92, 18.0], [0.0, 6.52, 18.88], [6.16, 1.04, 19.74], [4.99, 5.05, 19.82], [3.72, 7.71, 20.68], [2.51, 2.17, 21.56], [1.24, 6.15, 21.59], [6.11, 3.29, 23.62], [4.92, 7.37, 23.42], [3.76, 2.05, 24.23], [2.28, 4.44, 24.87], [1.72, 7.96, 26.9], [1.58, 3.89, 28.18], [5.34, 5.9, 27.3], [5.33, 1.79, 27.27], [2.29, 7.93, 40.95], [7.35, 7.92, 40.64], [3.44, 5.89, 40.28], [5.98, 5.89, 39.97], [1.1, 5.89, 39.47], [4.56, 7.93, 39.34], [7.07, 7.92, 38.31], [2.19, 7.92, 38.48], [5.78, 5.89, 37.64], [3.26, 5.89, 37.69], [0.66, 5.89, 36.84], [4.88, 7.93, 36.7], [2.28, 7.93, 35.92], [7.21, 7.92, 35.76], [3.5, 5.89, 35.23], [6.0, 5.89, 35.06], [1.21, 5.91, 34.25], [4.4, 7.93, 34.12], [6.99, 7.94, 33.31], [2.09, 7.94, 33.36], [5.86, 5.9, 32.56], [3.37, 5.88, 32.54], [0.71, 5.95, 31.63], [4.95, 7.93, 31.42], [2.39, 7.94, 31.0], [7.34, 7.94, 30.34], [3.63, 5.9, 30.17], [6.07, 5.87, 29.84], [1.52, 6.39, 29.06], [3.87, 7.92, 28.83], [2.29, 3.86, 40.95], [7.35, 3.86, 40.64], [3.44, 1.82, 40.28], [5.98, 1.82, 39.97], [1.1, 1.82, 39.47], [4.56, 3.86, 39.34], [7.07, 3.86, 38.31], [2.19, 3.86, 38.48], [5.78, 1.82, 37.64], [3.26, 1.82, 37.69], [0.66, 1.82, 36.84], [4.88, 3.86, 36.7], [2.28, 3.86, 35.92], [7.21, 3.86, 35.76], [3.5, 1.82, 35.23], [6.0, 1.82, 35.06], [1.21, 1.84, 34.25], [4.38, 3.86, 34.13], [6.99, 3.87, 33.28], [2.08, 3.87, 33.23], [5.87, 1.83, 32.54], [3.37, 1.85, 32.54], [0.73, 1.78, 31.63], [4.89, 3.87, 31.49], [2.23, 3.86, 30.75], [7.18, 3.86, 30.65], [3.66, 1.82, 30.18], [6.07, 1.85, 29.86], [1.57, 1.39, 29.06], [4.21, 3.87, 28.92]], "largest_force_eV_per_A": 0.019}, "notes_on_the_results": {"warnings": ["The joined cell has rearranged, moving an atom of Sb in SbI₃ by 2.7 Å, and another search could end elsewhere.", "The crystals have begun to react or mix, and the values include that. These atoms have lost at least half of their shortest bonds to their own crystal, and are bonded to the other: 3 I of SbI₃ (from Sb to Ru) and 1 Sb of SbI₃ (from I to Ru)."]}, "run_times": ["structure search with the learned potential PET-MAD and D3 (92 atoms): 355 s on 16 vCPUs (AMD EPYC).", "r²SCAN+rVV10 potentials and edges of a bulk crystal in our DFT code (8 atoms): 7 s on 16 vCPUs (AMD EPYC).", "HSE06 band edges of a bulk crystal in our DFT code (8 atoms): 41 s on 16 vCPUs (Intel Xeon).", "r²SCAN+rVV10 relaxation of a slab in our DFT code, 7 runs (32 to 92 atoms): 55 to 348 s each on 16 vCPUs (Intel Xeon).", "r²SCAN+rVV10 single point of a slab in our DFT code, 7 runs (32 to 92 atoms): 36 to 388 s each on 16 vCPUs (Intel Xeon)."]}